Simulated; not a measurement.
{"material": "Fd-3m YNi₂(100) on I4/mmm Na₂HgO₂(001)", "family": "metals on semiconductors and insulators", "design": {"substrate": "Na2HgO2", "film": "YNi2", "fit": 1}, "method": "One abrupt interface between two stoichiometric slabs in vacuum, at 0 K, with the film strained to the substrate. Indices are on the axes of each space group's standard setting. Each crystal was relaxed beforehand in r²SCAN+rVV10 in VASP. The learned potential PET-MAD ranked its faces and endings, and with D3 chose the arrangement, and but for magnetic metals and some other magnets set the film's thinning and inner displacements and each slab's far face, which DFT holds as they are. r²SCAN+rVV10 in our DFT code (PAW, 480 eV, dipole correction) relaxed up to 6 Å on each side of the interface, and the same atoms of each slab alone, for up to three pairs of endings. The values are those of the pair with the highest work of separation less the cost of its two cuts, which is the potential's less what the bare slabs gain in DFT. Band edges are those of the unstrained bulk crystals in HSE06, plus any spin–orbit shift from r²SCAN in VASP, lined up by the atoms' potentials in each slab's middle, and followed to the interface along any field there.", "check_against_measurements": {"summary": "The barriers were compared with published measurements on 249 pairs, whatever face was measured and with a pair's two barriers related by its measured gap, and were 0.45 eV off for electrons and 0.53 for holes (root mean square), with the largest misses on wide gaps. Their differences between two substrates under one metal beat predicting none, though for electrons only narrowly without the gaps of over 5 eV, but those between two metals on one substrate didn't: they were 0.44 eV off against 0.38, though 70% of those measured at 0.2 eV or more had the right sign. The works were compared with those of 62 pairs, mostly from liquid drops on ceramics or glass and then raised by 28% (the median by which the solid metals' calculated surface energies exceed their liquids' measured surface tensions), and were 0.76 J/m² too high on average, most of all on nitrides, SiC and diamond, and their differences were worse than predicting none (1.04 against 0.54 J/m²). The dipole is unchecked. Where two metals' barriers were calculated to differ by 0.65 eV or more, the measured difference was typically a third of that, so a ranking of metals is the calculation's, and may not hold in real contacts. The 25 electron barriers that were calculated at 0.6 eV or less, with 1.5 eV or more for holes, were 0.5 eV too low on average. About a fifth of the library was added after this comparison: most of its magnets, ordered alloys and semimetals, every crystal of over 24 atoms, and those with Pr, Nd or a noble gas. Eleven electron barriers with those metals, seven of them Cr's, were then 0.77 eV off, or 0.43 without Cr on BN, which was 2.2 eV too low. Three more were stopped unfinished.", "properties": {"electron barrier": {"bar": "missed, with an error in a change of substrate of 0.63 eV, against a bar of 0.40 and 1.31 for predicting no change", "least_change_taken_as_resolved": "0.65 eV"}, "hole barrier": {"bar": "missed, with an error in a change of substrate of 0.80 eV, against a bar of 0.40 and 1.71 for predicting no change", "least_change_taken_as_resolved": "0.8 eV"}}, "failed": {"a barrier's change between two metals on one substrate": "an error of 0.44 eV, against a bar of 0.40 and 0.38 for predicting no change", "work of separation": "an error in a change of 1.04 J/m², against a bar of 0.45 and 0.54 for predicting no change"}}, "known_limit": "Against measurements of liquid metals on crystals with a gap, this method's works of separation did worse than predicting no change. They are those of ideal, clean faces, and can be many times the measured ones, above all on diamond, SiC and nitrides. Our DFT code often warns that a k-mesh, which is shifted off Γ, lacks the crystal's symmetry. For 107 bulk crystals with that warning, the HSE06 gaps were within 0.1 eV of VASP's. Its effect on the slabs is untested.", "warnings": ["Nothing tests how far the two crystals would react in time, or whether this interface could be grown. Other faces, endings or oxygen contents can give very different values."], "caution": "Some of these results are doubtful; see the notes after them.", "substrate": {"formula": "Na2HgO2", "space_group": "I4/mmm", "lattice_lengths_A": [3.349, 3.349, 13.312], "face": "(001)", "cells_in_the_ending": 1, "outer_planes_before_relaxing": "Na, O at 0.4 Å, Hg at 2.4 Å", "on_the_relaxed_bare_face": "each element's outermost atom lies at a depth of 0.0 Å for Na, 0.3 Å for O and 2.3 Å for Hg", "hse06_gap_eV": 2.79, "r2scan_rvv10_gap_without_spin_orbit_coupling_eV": 1.97, "spin_orbit_coupling_included": true, "bare_ionisation_energy_eV": 4.48, "bare_electron_affinity_eV": 1.69}, "film": {"formula": "YNi2", "space_group": "Fd-3m", "lattice_lengths_A": [7.101, 7.101, 7.101], "face": "(100)", "cells_in_the_ending": 1, "outer_planes_before_relaxing": "Y, Ni₂ at 0.9 Å, Y at 1.8 Å, Ni₂ at 2.7 Å", "on_the_relaxed_bare_face": "each element's outermost atom lies at a depth of 0.0 Å for Y and 1.6 Å for Ni", "note": "The lattice lengths are the unstrained crystal's, and the bare levels the strained film's.", "bare_work_function_eV": 2.75}, "fit": "4 cells of YNi₂(100) on 9 of Na₂HgO₂(001), with [01-1] along [010], in 100.9 Å² and 219 atoms; the film is strained by +0.1% and +0.1% in the plane and +0.1% along its normal", "values": {"electron_barrier_eV": 0.14, "hole_barrier_eV": 2.65, "work_of_separation_J_per_m2": 2.87, "shortest_distance_across_A": 2.02, "interface_dipole_eV": 0.92}, "standard_errors": {"electron_barrier_eV": 0.2, "hole_barrier_eV": 0.2, "interface_dipole_eV": 0.2}, "definitions": {"electron_barrier_eV": "The substrate's conduction edge less the Fermi level.", "hole_barrier_eV": "The Fermi level less the substrate's valence edge.", "work_of_separation_J_per_m2": "The energy to part the interface into two relaxed slabs, with the film still strained.", "shortest_distance_across_A": "The shortest distance between an atom of the substrate and one of the film.", "interface_dipole_eV": "How far joining raises the film's levels against the substrate's, from where a common vacuum level puts them.", "standard_errors": "Rough allowances for tied endings, a field in a slab, charge in r²SCAN's bands or a semimetal's gap on the k-mesh. They aren't statistical, and leave out the method's own error."}, "search": ["the learned potential PET-MAD, with D3's dispersion, relaxed 32 placings of 2 pairs of endings, and has a work of separation of 2.11 J/m² for this one", "Na₂HgO₂ ends, before relaxing and in one cell of its face, in Na, O at 0.4 Å, Hg at 2.4 Å", "YNi₂ ends, before relaxing and in one cell of its face, in Y, Ni₂ at 0.9 Å, Y at 1.8 Å, Ni₂ at 2.7 Å"], "other_endings": ["in the same DFT with YNi₂ ending in Ni₂, Y at 0.9 Å, Ni₂ at 1.8 Å, Y at 2.7 Å, which ranks 0.87 J/m² behind: electron barrier 1.34 eV, hole barrier 1.45 eV, dipole +0.97 eV and work of separation 1.99 J/m², with a bare work function of 3.99 eV for YNi₂ and Ni–O nearest across (its joined cell's furthest atom, of Y, moved 2.21 Å; less sure, for a rearranged joined cell and the start of a reaction or of mixing)"], "bonding": "shortest distance across 2.02 Å (Ni–O, the film's atom first); contacts within 1.17 times their covalent radii and 0.7 Å of both atoms' shortest: Ni–O 3.0 per nm² at 2.02–2.07 Å, Y–O 13.9 per nm² at 2.16–2.33 Å, Ni–Na 3.0 per nm² at 2.79–3.33 Å, Y–Na 1.0 per nm² at 3.48 Å", "structure": {"cell_A": [[10.047, 0.0, 0.0], [0.0, 10.047, 0.0], [0.0, 0.0, 44.8]], "symbols": "Na O Hg O Na Na O Hg O Na Na O Hg O Na Na O Hg O Na Na O Hg O Na Na O Hg O Na Na O Hg O Na Na O Hg O Na Na O Hg O Na Na O Hg O Na Na O Hg O Na Na O Hg O Na Na O Hg O Na Na O Hg O Na Na O Hg O Na Na O Hg O Na Na O Hg O Na Na O Hg O Na Na O Hg O Na Na O Hg O Na Na O Hg O Na Na O Hg O Na Na O Hg O Na Na O Hg O Na Na O Hg O Na Na O Hg O Na Na O Hg O Na Ni Ni Y Ni Ni Y Ni Ni Y Ni Ni Y Ni Ni Y Ni Ni Y Ni Ni Y Ni Ni Y Ni Ni Y Ni Ni Y Ni Ni Y Ni Ni Y Ni Ni Y Ni Ni Y Ni Ni Y Ni Ni Y Ni Ni Y Ni Ni Y Ni Ni Y Ni Ni Y Ni Ni Y Ni Ni Y Ni Ni Y Ni Ni Y Ni Ni Y Ni Ni Y Ni Ni Y Ni Ni Y", "substrate_atoms": 135, "positions_from_the_learned_potential_A": [[1.68, 1.67, 6.77], [3.36, 3.35, 7.09], [0.01, 0.0, 9.08], [10.04, 10.05, 11.06], [1.67, 1.67, 11.43], [0.0, 0.0, 13.35], [1.67, 1.67, 13.72], [1.67, 1.67, 15.72], [1.67, 1.67, 17.71], [0.0, 0.0, 18.08], [1.69, 1.69, 20.03], [3.39, 3.38, 20.72], [9.95, 0.09, 22.51], [9.61, 9.95, 24.56], [2.39, 2.28, 24.93], [1.68, 5.02, 6.77], [3.36, 6.7, 7.09], [0.01, 3.35, 9.08], [10.04, 3.35, 11.06], [1.67, 5.02, 11.43], [0.0, 3.35, 13.35], [1.67, 5.02, 13.72], [1.67, 5.02, 15.72], [1.67, 5.02, 17.71], [0.0, 3.35, 18.08], [1.72, 5.04, 19.99], [3.36, 6.68, 20.35], [0.55, 3.13, 22.42], [9.56, 4.33, 26.45], [1.21, 4.93, 24.69], [1.68, 8.37, 6.77], [3.36, 10.05, 7.09], [0.01, 6.7, 9.08], [10.04, 6.7, 11.06], [1.67, 8.37, 11.43], [0.0, 6.7, 13.35], [1.67, 8.37, 13.72], [1.67, 8.37, 15.72], [1.67, 8.37, 17.71], [0.0, 6.7, 18.08], [1.73, 8.37, 20.01], [3.34, 0.04, 20.54], [0.14, 6.6, 22.23], [9.73, 6.47, 24.3], [1.14, 8.16, 24.92], [5.03, 1.67, 6.77], [6.71, 3.35, 7.09], [3.36, 0.0, 9.08], [3.35, 10.05, 11.06], [5.02, 1.67, 11.43], [3.35, 0.0, 13.35], [5.02, 1.67, 13.72], [5.02, 1.67, 15.72], [5.02, 1.67, 17.71], [3.35, 0.0, 18.08], [4.96, 1.68, 20.01], [6.62, 3.33, 20.26], [3.37, 0.12, 22.52], [3.47, 0.35, 24.58], [5.55, 1.41, 24.92], [5.03, 5.02, 6.77], [6.71, 6.7, 7.09], [3.36, 3.35, 9.08], [3.35, 3.35, 11.06], [5.02, 5.02, 11.43], [3.35, 3.35, 13.35], [5.02, 5.02, 13.72], [5.02, 5.02, 15.72], [5.02, 5.02, 17.71], [3.35, 3.35, 18.08], [4.94, 5.05, 19.96], [6.66, 6.69, 20.38], [3.51, 3.96, 22.61], [3.49, 4.41, 24.68], [5.79, 4.16, 25.02], [5.03, 8.37, 6.77], [6.71, 10.05, 7.09], [3.36, 6.7, 9.08], [3.35, 6.7, 11.06], [5.02, 8.37, 11.43], [3.35, 6.7, 13.35], [5.02, 8.37, 13.72], [5.02, 8.37, 15.72], [5.02, 8.37, 17.71], [3.35, 6.7, 18.08], [4.94, 8.33, 20.01], [6.68, 0.03, 20.46], [3.13, 7.05, 22.48], [3.21, 7.56, 26.12], [5.23, 7.77, 24.84], [8.38, 1.67, 6.77], [0.01, 3.35, 7.09], [6.7, 0.0, 9.08], [6.7, 10.05, 11.06], [8.37, 1.67, 11.43], [6.7, 0.0, 13.35], [8.37, 1.67, 13.72], [8.37, 1.67, 15.72], [8.37, 1.67, 17.71], [6.7, 0.0, 18.08], [8.46, 1.71, 19.96], [0.01, 3.36, 20.36], [6.62, 9.9, 22.42], [6.71, 9.53, 24.47], [9.28, 2.39, 24.99], [8.38, 5.02, 6.77], [0.01, 6.7, 7.09], [6.7, 3.35, 9.08], [6.7, 3.35, 11.06], [8.37, 5.02, 11.43], [6.7, 3.35, 13.35], [8.37, 5.02, 13.72], [8.37, 5.02, 15.72], [8.37, 5.02, 17.71], [6.7, 3.35, 18.08], [8.42, 4.95, 19.95], [0.02, 6.74, 20.29], [6.78, 2.94, 22.16], [7.21, 2.74, 24.12], [8.46, 4.6, 23.55], [8.38, 8.37, 6.77], [0.01, 10.05, 7.09], [6.7, 6.7, 9.08], [6.7, 6.7, 11.06], [8.37, 8.37, 11.43], [6.7, 6.7, 13.35], [8.37, 8.37, 13.72], [8.37, 8.37, 15.72], [8.37, 8.37, 17.71], [6.7, 6.7, 18.08], [8.37, 8.37, 20.0], [0.02, 0.02, 20.54], [6.47, 6.36, 22.31], [6.84, 6.11, 24.36], [8.26, 8.05, 23.75], [7.05, 0.15, 38.03], [9.6, 0.15, 38.03], [5.81, 2.67, 37.72], [8.32, 1.44, 36.46], [8.32, 8.92, 36.46], [5.81, 0.16, 35.66], [9.59, 2.67, 34.76], [7.04, 2.67, 34.76], [8.32, 0.16, 33.89], [5.81, 8.95, 32.99], [5.81, 1.41, 32.99], [8.34, 2.66, 32.12], [7.07, 0.17, 31.25], [9.6, 0.16, 31.23], [5.78, 2.67, 30.38], [8.37, 1.39, 29.46], [8.32, 8.97, 29.52], [5.87, 0.17, 28.64], [9.41, 2.72, 27.73], [6.99, 2.54, 27.83], [8.12, 9.86, 26.09], [2.02, 0.15, 38.03], [4.58, 0.15, 38.03], [0.79, 2.67, 37.72], [3.3, 1.44, 36.46], [3.3, 8.92, 36.46], [0.79, 0.16, 35.66], [4.57, 2.67, 34.76], [2.02, 2.67, 34.76], [3.3, 0.16, 33.89], [0.79, 8.95, 32.99], [0.79, 1.41, 32.99], [3.27, 2.66, 32.11], [2.02, 0.16, 31.2], [4.55, 0.15, 31.23], [0.79, 2.71, 30.3], [3.29, 1.37, 29.44], [3.28, 8.93, 29.48], [0.69, 0.21, 28.47], [4.57, 2.67, 27.82], [2.08, 2.65, 27.85], [3.37, 9.7, 26.57], [7.05, 5.18, 38.03], [9.6, 5.18, 38.03], [5.81, 7.69, 37.72], [8.32, 6.46, 36.46], [8.32, 3.9, 36.46], [5.81, 5.18, 35.66], [9.59, 7.69, 34.76], [7.04, 7.69, 34.76], [8.32, 5.18, 33.89], [5.81, 3.92, 32.99], [5.81, 6.43, 32.99], [8.35, 7.7, 32.11], [7.07, 5.18, 31.26], [9.59, 5.17, 31.21], [5.79, 7.68, 30.4], [8.34, 6.45, 29.49], [8.29, 3.87, 29.56], [6.02, 5.15, 28.59], [9.54, 7.81, 27.81], [7.09, 7.76, 27.84], [8.38, 6.09, 26.0], [2.02, 5.18, 38.03], [4.58, 5.18, 38.03], [0.79, 7.69, 37.72], [3.3, 6.46, 36.46], [3.3, 3.9, 36.46], [0.79, 5.18, 35.66], [4.57, 7.69, 34.76], [2.02, 7.69, 34.76], [3.3, 5.18, 33.89], [0.79, 3.92, 32.99], [0.79, 6.43, 32.99], [3.28, 7.69, 32.13], [2.04, 5.16, 31.21], [4.56, 5.17, 31.22], [0.81, 7.65, 30.3], [3.3, 6.4, 29.5], [3.31, 3.97, 29.43], [0.54, 5.11, 28.27], [4.7, 7.64, 27.89], [1.95, 7.6, 27.75], [3.47, 5.44, 26.59]], "relaxed_positions_A": [[1.68, 1.67, 6.77], [3.36, 3.35, 7.09], [0.01, 0.0, 9.08], [10.04, 10.05, 11.06], [1.67, 1.67, 11.43], [0.0, 0.0, 13.35], [1.67, 1.67, 13.72], [1.67, 1.67, 15.72], [1.67, 1.67, 17.71], [0.0, 0.0, 18.08], [1.68, 1.77, 20.05], [3.32, 3.48, 20.59], [10.1, -0.26, 22.4], [10.12, 9.54, 24.44], [1.94, 2.41, 25.1], [1.68, 5.02, 6.77], [3.36, 6.7, 7.09], [0.01, 3.35, 9.08], [10.04, 3.35, 11.06], [1.67, 5.02, 11.43], [0.0, 3.35, 13.35], [1.67, 5.02, 13.72], [1.67, 5.02, 15.72], [1.67, 5.02, 17.71], [0.0, 3.35, 18.08], [1.6, 5.06, 20.0], [3.25, 6.79, 20.45], [0.46, 2.64, 22.51], [9.66, 3.95, 26.24], [0.71, 5.16, 24.61], [1.68, 8.37, 6.77], [3.36, 10.05, 7.09], [0.01, 6.7, 9.08], [10.04, 6.7, 11.06], [1.67, 8.37, 11.43], [0.0, 6.7, 13.35], [1.67, 8.37, 13.72], [1.67, 8.37, 15.72], [1.67, 8.37, 17.71], [0.0, 6.7, 18.08], [1.74, 8.49, 20.0], [3.3, 0.19, 20.67], [1.29, 6.85, 22.29], [8.62, 6.14, 24.33], [2.02, 8.45, 24.66], [5.03, 1.67, 6.77], [6.71, 3.35, 7.09], [3.36, 0.0, 9.08], [3.35, 10.05, 11.06], [5.02, 1.67, 11.43], [3.35, 0.0, 13.35], [5.02, 1.67, 13.72], [5.02, 1.67, 15.72], [5.02, 1.67, 17.71], [3.35, 0.0, 18.08], [4.97, 1.74, 20.08], [6.67, 3.3, 20.38], [3.53, 0.51, 22.64], [3.79, 0.88, 24.7], [6.25, 0.75, 25.09], [5.03, 5.02, 6.77], [6.71, 6.7, 7.09], [3.36, 3.35, 9.08], [3.35, 3.35, 11.06], [5.02, 5.02, 11.43], [3.35, 3.35, 13.35], [5.02, 5.02, 13.72], [5.02, 5.02, 15.72], [5.02, 5.02, 17.71], [3.35, 3.35, 18.08], [4.92, 5.14, 20.03], [6.75, 6.73, 20.64], [3.2, 4.07, 22.51], [2.94, 4.42, 24.57], [4.86, 3.1, 25.0], [5.03, 8.37, 6.77], [6.71, 10.05, 7.09], [3.36, 6.7, 9.08], [3.35, 6.7, 11.06], [5.02, 8.37, 11.43], [3.35, 6.7, 13.35], [5.02, 8.37, 13.72], [5.02, 8.37, 15.72], [5.02, 8.37, 17.71], [3.35, 6.7, 18.08], [5.07, 8.32, 20.01], [6.64, 0.06, 20.35], [3.97, 7.62, 22.5], [3.55, 7.84, 26.23], [5.57, 7.65, 25.03], [8.38, 1.67, 6.77], [0.01, 3.35, 7.09], [6.7, 0.0, 9.08], [6.7, 10.05, 11.06], [8.37, 1.67, 11.43], [6.7, 0.0, 13.35], [8.37, 1.67, 13.72], [8.37, 1.67, 15.72], [8.37, 1.67, 17.71], [6.7, 0.0, 18.08], [8.41, 1.69, 20.03], [-0.1, 3.42, 20.51], [6.73, 9.62, 22.26], [7.18, 8.99, 24.15], [9.15, 1.55, 25.05], [8.38, 5.02, 6.77], [0.01, 6.7, 7.09], [6.7, 3.35, 9.08], [6.7, 3.35, 11.06], [8.37, 5.02, 11.43], [6.7, 3.35, 13.35], [8.37, 5.02, 13.72], [8.37, 5.02, 15.72], [8.37, 5.02, 17.71], [6.7, 3.35, 18.08], [8.19, 5.05, 19.86], [-0.18, 6.68, 20.6], [6.9, 2.93, 22.32], [7.18, 2.67, 24.34], [9.19, 4.98, 22.01], [8.38, 8.37, 6.77], [0.01, 10.05, 7.09], [6.7, 6.7, 9.08], [6.7, 6.7, 11.06], [8.37, 8.37, 11.43], [6.7, 6.7, 13.35], [8.37, 8.37, 13.72], [8.37, 8.37, 15.72], [8.37, 8.37, 17.71], [6.7, 6.7, 18.08], [8.39, 8.37, 19.91], [-0.01, 0.0, 20.43], [5.97, 5.67, 22.61], [5.65, 5.18, 26.16], [8.29, 7.27, 22.27], [7.14, 0.11, 38.04], [9.69, 0.11, 38.04], [5.9, 2.62, 37.73], [8.41, 1.39, 36.47], [8.41, 8.87, 36.47], [5.9, 0.11, 35.68], [9.68, 2.62, 34.78], [7.14, 2.62, 34.78], [8.41, 0.11, 33.9], [5.9, 8.9, 33.01], [5.9, 1.36, 33.01], [8.43, 2.62, 32.13], [7.17, 0.13, 31.29], [9.7, 0.11, 31.28], [5.83, 2.63, 30.38], [8.5, 1.4, 29.58], [8.49, 8.85, 29.62], [6.36, 0.1, 28.51], [9.46, 2.6, 27.74], [7.07, 2.6, 27.96], [8.78, 8.08, 25.32], [2.12, 0.11, 38.04], [4.67, 0.11, 38.04], [0.88, 2.62, 37.73], [3.39, 1.39, 36.47], [3.39, 8.87, 36.47], [0.88, 0.11, 35.68], [4.66, 2.62, 34.78], [2.11, 2.62, 34.78], [3.39, 0.11, 33.9], [0.88, 8.9, 33.01], [0.88, 1.36, 33.01], [3.34, 2.62, 32.13], [2.11, 0.1, 31.23], [4.63, 0.1, 31.24], [0.89, 2.72, 30.24], [3.37, 1.28, 29.5], [3.35, 8.92, 29.5], [0.6, 0.13, 28.37], [4.66, 2.47, 27.9], [2.19, 2.52, 27.88], [3.55, 10.11, 26.72], [7.14, 5.13, 38.04], [9.69, 5.13, 38.04], [5.9, 7.64, 37.73], [8.41, 6.41, 36.47], [8.41, 3.85, 36.47], [5.9, 5.13, 35.68], [9.68, 7.64, 34.78], [7.14, 7.64, 34.78], [8.41, 5.13, 33.9], [5.9, 3.88, 33.01], [5.9, 6.39, 33.01], [8.46, 7.64, 32.13], [7.15, 5.14, 31.27], [9.67, 5.12, 31.25], [5.88, 7.63, 30.38], [8.4, 6.35, 29.53], [8.35, 3.88, 29.55], [6.01, 5.15, 28.34], [9.67, 7.65, 27.89], [7.25, 7.69, 27.9], [7.68, 4.52, 25.42], [2.12, 5.13, 38.04], [4.67, 5.13, 38.04], [0.88, 7.64, 37.73], [3.39, 6.41, 36.47], [3.39, 3.85, 36.47], [0.88, 5.13, 35.68], [4.66, 7.64, 34.78], [2.11, 7.64, 34.78], [3.39, 5.13, 33.9], [0.88, 3.88, 33.01], [0.88, 6.39, 33.01], [3.36, 7.64, 32.14], [2.15, 5.13, 31.22], [4.63, 5.13, 31.21], [0.94, 7.52, 30.24], [3.43, 6.37, 29.4], [3.38, 3.99, 29.35], [0.4, 5.06, 27.96], [4.77, 7.85, 27.84], [2.03, 7.71, 27.64], [3.53, 5.61, 26.27]], "largest_force_eV_per_A": 0.038}, "notes_on_the_results": {"warnings": ["The Fermi level has reached r²SCAN's own conduction band, whose carriers hold it back, so the barriers are less sure. The edges are read just behind the relaxed atoms.", "The joined cell has rearranged, moving an atom of Na in Na₂HgO₂ by 2.8 Å and an atom of Y in YNi₂ by 2.6 Å, and another search could end elsewhere.", "The crystals have begun to react or mix, and the values include that. These atoms have lost at least half of their shortest bonds to their own crystal, and are bonded to the other: 2 O of Na₂HgO₂ (from Hg to Ni), 2 O of Na₂HgO₂ (from Hg to Y), 1 Hg of Na₂HgO₂ (from O to Y) and 1 Y of YNi₂ (from Ni to O).", "Alone, the slab of YNi₂ has rearranged, moving an atom of Y by 1.4 Å. Its bare levels are that slab's, and the work is measured against it."]}, "run_times": ["structure search with the learned potential PET-MAD and D3 (219 atoms): 550 s on 16 vCPUs (Intel Xeon).", "r²SCAN+rVV10 potentials and edges of a bulk crystal in our DFT code (5 atoms): 4 s on 16 vCPUs (AMD EPYC).", "HSE06 band edges of a bulk crystal in our DFT code (5 atoms): 7 s on 16 vCPUs (AMD EPYC).", "r²SCAN+rVV10 relaxation of a slab in our DFT code, 5 runs (84 to 219 atoms): 165 to 3,108 s each on 16 vCPUs (Intel Xeon).", "r²SCAN+rVV10 single point of a slab in our DFT code, 2 runs (219 atoms): 636 to 810 s each on 60 vCPUs (Intel Xeon).", "r²SCAN+rVV10 single point of a slab in our DFT code, 3 runs (84 to 135 atoms): 217 to 366 s each on 16 vCPUs (Intel Xeon)."]}